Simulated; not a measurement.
{"series": "Wet etching by two HF, with 3 further water molecules: Si–OH, with OH or OSiH₃ on the centre", "what_changes": "the number of OSiH₃ groups on the centre", "about": "These values are gathered from the members' own records, and the series may have further members that aren't given here. A pair of members is compared in the methods that have both. The methods disagree on it if two put it in opposite orders, each by more than any stated margin, and it's otherwise too close to tell if one is within that margin. Signs are counted likewise. A percentage is null where the mean size is within the margin. Agreement between methods doesn't show that they're right.", "quantities": [{"quantity": "the free-energy barrier at 25 °C, in kJ/mol, as the largest rise from the separate reactants, their complex or an intermediate", "methods_and_checks": ["Each cluster is a free molecule, whose name gives the bond that breaks after a dash, or as atoms 1 and 2 of its SMILES, and one step's rate isn't a film's etch rate. The functionals' values are def2-TZVPD single points by PySCF 2.15.1, in SMD water unless another continuum is named, on B3LYP-D4's structures, which a learned potential proposed, and with B3LYP-D4's vibrations. Any CCSD(T) is Psi4 1.11's DLPNO, with MP2's correction to the basis limit and ωB97M-V's solvation. The separate reactants are the cluster alone, and the etchant with its waters, each at 1 mol/L but for water, which is pure. Every method's barrier is along the path whose top is the lowest found by ωB97M-V, though it may start from a minimum beside that path, and every method's highest free energy is on that same path, which needn't be the lowest by the other methods. These calculations missed their check against measurements. ωB97M-V's barriers are 13 kJ/mol (17%) off on average for molecules in water, and order 49 of 53 clearly different pairs rightly, but its differences are about as far off as the measured ones are large. Against films' etch rates it's 27 kJ/mol (30%) off for Si, Ge and their compounds, and 44 (54%) too low for metals' oxides. It orders only 24 of 35 clear pairs of films rightly, and wrongly makes nitride faster than silica in dilute HF, and Ge slower than Si in H₂O₂.", "The etchant's parts start together, and the cost of bringing them together from a dilute bath is left out."], "members": [{"member": "Si(OH)₃–OH", "note": "Associative. Its zero leaves out the coming together of HF and HF from a dilute bath, whose free energy is +4 kJ/mol by ωB97M-V at 1 mol/L, from three waters round each.", "ωB97M-V": 55.6, "PBE0-D3(BJ)": 58.3, "r²SCAN-D4": 49.5, "LC-ωPBE-D3(BJ)": 60.2, "CCSD(T)": 64.9, "ωB97M-V in C-PCM": 62.6}, {"member": "Si(OSiH₃)(OH)₂–OH", "note": "Associative. Its zero leaves out the coming together of HF and HF from a dilute bath, whose free energy is +4 kJ/mol by ωB97M-V at 1 mol/L, from three waters round each.", "ωB97M-V": 57.1, "PBE0-D3(BJ)": 60.9, "r²SCAN-D4": 51.8, "LC-ωPBE-D3(BJ)": 62.3, "CCSD(T)": 66.7, "ωB97M-V in C-PCM": 66.4}, {"member": "Si(OSiH₃)₂(OH)–OH", "note": "Associative. Its zero leaves out the coming together of HF and HF from a dilute bath, whose free energy is +4 kJ/mol by ωB97M-V at 1 mol/L, from three waters round each.", "ωB97M-V": 60.4, "PBE0-D3(BJ)": 65.2, "r²SCAN-D4": 54.9, "LC-ωPBE-D3(BJ)": 66.1, "ωB97M-V in C-PCM": 69.9}, {"member": "Si(OSiH₃)₃–OH", "note": "Associative. Its zero leaves out the coming together of HF and HF from a dilute bath, whose free energy is +4 kJ/mol by ωB97M-V at 1 mol/L, from three waters round each.", "ωB97M-V": 65.2, "PBE0-D3(BJ)": 70.7, "r²SCAN-D4": 60.3, "LC-ωPBE-D3(BJ)": 71.0, "ωB97M-V in C-PCM": 76.6}], "agreement": {"margin": 4.0, "all methods": {"on_each_member's_sign": {"agree": 4, "disagree": 0}, "on_each_pair's_order": {"agree": 4, "disagree": 0, "too_close_to_tell": 2}}, "PBE0-D3(BJ) against ωB97M-V": {"on_each_member's_sign": {"agree": 4, "disagree": 0}, "on_each_pair's_order": {"agree": 4, "disagree": 0, "too_close_to_tell": 2}, "mean_difference": 4.2, "mean_absolute_difference_as_percent_of_the_mean_size": 7.0, "mean_absolute_difference_in_changes_between_members_as_percent_of_their_mean_size": 29.3}, "r²SCAN-D4 against ωB97M-V": {"on_each_member's_sign": {"agree": 4, "disagree": 0}, "on_each_pair's_order": {"agree": 4, "disagree": 0, "too_close_to_tell": 2}, "mean_difference": -5.45, "mean_absolute_difference_as_percent_of_the_mean_size": 9.1, "mean_absolute_difference_in_changes_between_members_as_percent_of_their_mean_size": 11.8}, "LC-ωPBE-D3(BJ) against ωB97M-V": {"on_each_member's_sign": {"agree": 4, "disagree": 0}, "on_each_pair's_order": {"agree": 4, "disagree": 0, "too_close_to_tell": 2}, "mean_difference": 5.32, "mean_absolute_difference_as_percent_of_the_mean_size": 8.9, "mean_absolute_difference_in_changes_between_members_as_percent_of_their_mean_size": 12.8}, "ωB97M-V in C-PCM against ωB97M-V": {"on_each_member's_sign": {"agree": 4, "disagree": 0}, "on_each_pair's_order": {"agree": 4, "disagree": 0, "too_close_to_tell": 2}, "mean_difference": 9.3, "mean_absolute_difference_as_percent_of_the_mean_size": 15.6, "mean_absolute_difference_in_changes_between_members_as_percent_of_their_mean_size": 41.7}, "CCSD(T) against ωB97M-V": {"on_each_member's_sign": {"agree": 2, "disagree": 0}, "on_each_pair's_order": {"agree": 0, "disagree": 0, "too_close_to_tell": 1}, "mean_difference": 9.45, "mean_absolute_difference_as_percent_of_the_mean_size": 16.8, "mean_absolute_difference_in_changes_between_members_as_percent_of_their_mean_size": null}}}, {"quantity": "the path's highest free energy above the separate reactants at 25 °C, in kJ/mol", "methods_and_checks": ["Each cluster is a free molecule, whose name gives the bond that breaks after a dash, or as atoms 1 and 2 of its SMILES, and one step's rate isn't a film's etch rate. The functionals' values are def2-TZVPD single points by PySCF 2.15.1, in SMD water unless another continuum is named, on B3LYP-D4's structures, which a learned potential proposed, and with B3LYP-D4's vibrations. Any CCSD(T) is Psi4 1.11's DLPNO, with MP2's correction to the basis limit and ωB97M-V's solvation. The separate reactants are the cluster alone, and the etchant with its waters, each at 1 mol/L but for water, which is pure. Every method's barrier is along the path whose top is the lowest found by ωB97M-V, though it may start from a minimum beside that path, and every method's highest free energy is on that same path, which needn't be the lowest by the other methods. These calculations missed their check against measurements. ωB97M-V's barriers are 13 kJ/mol (17%) off on average for molecules in water, and order 49 of 53 clearly different pairs rightly, but its differences are about as far off as the measured ones are large. Against films' etch rates it's 27 kJ/mol (30%) off for Si, Ge and their compounds, and 44 (54%) too low for metals' oxides. It orders only 24 of 35 clear pairs of films rightly, and wrongly makes nitride faster than silica in dilute HF, and Ge slower than Si in H₂O₂.", "The etchant's parts start together, and the cost of bringing them together from a dilute bath is left out."], "members": [{"member": "Si(OH)₃–OH", "ωB97M-V": 55.6, "PBE0-D3(BJ)": 58.3, "r²SCAN-D4": 49.5, "LC-ωPBE-D3(BJ)": 60.2, "CCSD(T)": 64.9, "ωB97M-V in C-PCM": 62.6}, {"member": "Si(OSiH₃)(OH)₂–OH", "ωB97M-V": 57.1, "PBE0-D3(BJ)": 60.9, "r²SCAN-D4": 51.8, "LC-ωPBE-D3(BJ)": 62.3, "CCSD(T)": 66.7, "ωB97M-V in C-PCM": 66.4}, {"member": "Si(OSiH₃)₂(OH)–OH", "ωB97M-V": 60.4, "PBE0-D3(BJ)": 65.2, "r²SCAN-D4": 54.9, "LC-ωPBE-D3(BJ)": 66.1, "ωB97M-V in C-PCM": 69.9}, {"member": "Si(OSiH₃)₃–OH", "ωB97M-V": 65.2, "PBE0-D3(BJ)": 70.7, "r²SCAN-D4": 60.3, "LC-ωPBE-D3(BJ)": 71.0, "ωB97M-V in C-PCM": 76.6}], "agreement": {"margin": 4.0, "all methods": {"on_each_member's_sign": {"agree": 4, "disagree": 0}, "on_each_pair's_order": {"agree": 4, "disagree": 0, "too_close_to_tell": 2}}, "PBE0-D3(BJ) against ωB97M-V": {"on_each_member's_sign": {"agree": 4, "disagree": 0}, "on_each_pair's_order": {"agree": 4, "disagree": 0, "too_close_to_tell": 2}, "mean_difference": 4.2, "mean_absolute_difference_as_percent_of_the_mean_size": 7.0, "mean_absolute_difference_in_changes_between_members_as_percent_of_their_mean_size": 29.3}, "r²SCAN-D4 against ωB97M-V": {"on_each_member's_sign": {"agree": 4, "disagree": 0}, "on_each_pair's_order": {"agree": 4, "disagree": 0, "too_close_to_tell": 2}, "mean_difference": -5.45, "mean_absolute_difference_as_percent_of_the_mean_size": 9.1, "mean_absolute_difference_in_changes_between_members_as_percent_of_their_mean_size": 11.8}, "LC-ωPBE-D3(BJ) against ωB97M-V": {"on_each_member's_sign": {"agree": 4, "disagree": 0}, "on_each_pair's_order": {"agree": 4, "disagree": 0, "too_close_to_tell": 2}, "mean_difference": 5.32, "mean_absolute_difference_as_percent_of_the_mean_size": 8.9, "mean_absolute_difference_in_changes_between_members_as_percent_of_their_mean_size": 12.8}, "ωB97M-V in C-PCM against ωB97M-V": {"on_each_member's_sign": {"agree": 4, "disagree": 0}, "on_each_pair's_order": {"agree": 4, "disagree": 0, "too_close_to_tell": 2}, "mean_difference": 9.3, "mean_absolute_difference_as_percent_of_the_mean_size": 15.6, "mean_absolute_difference_in_changes_between_members_as_percent_of_their_mean_size": 41.7}, "CCSD(T) against ωB97M-V": {"on_each_member's_sign": {"agree": 2, "disagree": 0}, "on_each_pair's_order": {"agree": 0, "disagree": 0, "too_close_to_tell": 1}, "mean_difference": 9.45, "mean_absolute_difference_as_percent_of_the_mean_size": 16.8, "mean_absolute_difference_in_changes_between_members_as_percent_of_their_mean_size": null}}}]}